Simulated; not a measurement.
{"formula": "ZrTa(PO4)3", "space_group": "R3c", "property": "phonon spectrum", "method": {"name": "harmonic phonons by finite displacements in r²SCAN", "program": "The DFT code for the forces and phonopy 4.13 for the interpolation, with our own scripts for the force constants and sums", "known_error": "In our tests of r²SCAN on insulators without moments, the highest optical frequency at Γ, without any longitudinal shift, was typically 1.3% from the measured one (91 crystals) and the entropy at 298 K 1.2% (62), with nine in ten within about 6 and 4%, but one soft polar mode was 30% too low."}, "notes": ["The force constants are from frozen waves at 4 distinct wavevectors, on a superlattice that is at least 17 Å across.", "The LO–TO splitting is from Born charges and ε∞ found by perturbation theory with r²SCAN.", "The sums over the modes are given whether or not the crystal survives to each temperature, and leave out anharmonicity and thermal expansion.", "An instability between the calculated wavevectors could be missed, as could a weak one to a uniform strain.", "The Debye temperature is that of a Debye spectrum with the same mean frequency, and can lie far from the usual one, which rests on the sound waves.", "The dispersion's lines are in the reciprocal axes of the conventional cell, and run from Γ up to the wave that doubles the primitive cell. A point with * is interpolated, which is least sure for the lowest branches, and can make a real mode imaginary. At ζ = 0 the longitudinal modes have their shift for that direction. Only the lowest and the highest modes are listed, and … stands for the rest.", "Wavevectors q are in the reciprocal axes of the conventional cell.", "The values leave out spin–orbit coupling.", "The remaining notes are on the crystal's structure and ground state.", "In a wide-gap oxide of Ti, V, Nb, Ta, Mo or W, the gap in r²SCAN is typically 0 to 15% below the measured edge of absorption, by our tests.", "With spin–orbit coupling a gap in r²SCAN is usually too narrow, so it needn't be nearer the real one than the gap without."], "values": {"has_imaginary_modes": false, "highest_frequency_cm-1": 1289, "optical_frequencies_at_gamma_cm-1": [46, 46, 57, 106, 107, 107, 123, 123, 128, 128, 130, 140, 149, 149, 160, 160, 162, 167, 168, 190, 193, 193, 204, 204, 233, 233, 238, 244, 244, 246, 250, 266, 266, 287, 287, 305, 306, 306, 310, 314, 320, 320, 352, 352, 372, 375, 375, 407, 407, 413, 413, 413, 433, 433, 433, 435, 442, 552, 552, 558, 566, 566, 569, 577, 577, 591, 591, 593, 594, 630, 630, 631, 650, 650, 653, 928, 928, 938, 951, 951, 987, 987, 1003, 1017, 1017, 1084, 1084, 1088, 1088, 1093, 1102, 1111, 1111, 1119, 1121, 1121, 1209, 1234, 1289], "frequencies_at_zone_boundary_cm-1": {"q = (1/2, 0, 1/2)": [33, 33, 62, 62, 76, 76, 90, 90, 104, 104, 113, 113, 136, 136, 149, 149, 159, 159, 168, 168, 182, 182, 194, 194, 205, 205, 213, 213, 223, 223, 238, 238, 241, 241, 255, 255, 294, 294, 306, 306, 314, 314, 325, 325, 354, 354, 363, 363, 393, 393, 407, 407, 412, 412, 420, 420, 431, 431, 443, 443, 555, 555, 566, 566, 574, 574, 578, 578, 586, 586, 594, 594, 634, 634, 638, 638, 651, 651, 935, 935, 942, 942, 979, 979, 1004, 1004, 1025, 1025, 1084, 1084, 1088, 1088, 1104, 1104, 1117, 1117, 1119, 1119, 1210, 1210, 1271, 1271], "q = (0, 0, 3/2)": [57, 57, 80, 80, 80, 80, 96, 96, 96, 96, 115, 115, 139, 139, 139, 139, 147, 147, 179, 179, 183, 183, 183, 183, 203, 203, 219, 219, 219, 219, 241, 241, 241, 241, 257, 257, 302, 302, 302, 302, 310, 310, 329, 329, 329, 329, 390, 390, 396, 396, 396, 396, 422, 422, 422, 422, 429, 429, 438, 438, 565, 565, 566, 566, 566, 566, 582, 582, 582, 582, 593, 593, 641, 641, 641, 641, 647, 647, 936, 936, 936, 936, 1001, 1001, 1005, 1005, 1005, 1005, 1085, 1085, 1085, 1085, 1109, 1109, 1117, 1117, 1117, 1117, 1203, 1203, 1277, 1277], "q = (0, 1/2, 1)": [61, 61, 64, 68, 69, 76, 90, 94, 96, 100, 101, 106, 112, 115, 121, 136, 144, 149, 159, 159, 182, 197, 198, 207, 208, 210, 216, 226, 228, 236, 241, 251, 251, 257, 257, 268, 277, 295, 307, 309, 313, 314, 319, 321, 331, 342, 363, 372, 392, 392, 396, 400, 413, 414, 421, 423, 427, 433, 441, 442, 553, 562, 565, 567, 572, 573, 576, 580, 583, 585, 593, 594, 634, 635, 641, 645, 649, 650, 928, 930, 934, 951, 984, 996, 999, 999, 1020, 1021, 1085, 1087, 1087, 1092, 1099, 1105, 1115, 1116, 1121, 1122, 1201, 1210, 1267, 1277]}, "dispersion_cm-1": {"(ζ, 0, 0)": {"ζ = 0": [0, 0, 0, 46, 46, 57, 106, 107, 107, 123, 123, 128, 129, 130, 140, 149, 149, "…", 1121, 1209, 1230, 1234, 1289], "ζ = 3/4*": [44, 51, 61, 65, 75, 76, 89, 93, 106, 111, 114, 118, 120, 133, 138, "…", 1122, 1200, 1209, 1271, 1278], "ζ = 3/2": [61, 61, 64, 68, 69, 76, 90, 94, 97, 100, 101, 106, 112, 115, 121, "…", 1122, 1201, 1210, 1267, 1277]}, "(ζ, ζ, 0)": {"ζ = 0": [0, 0, 0, 46, 46, 57, 106, 107, 107, 123, 123, 128, 129, 130, 140, 149, 149, "…", 1121, 1209, 1230, 1234, 1289], "ζ = 1/3*": [40, 46, 63, 67, 69, 74, 83, 85, 93, 105, 110, 114, 123, 133, 140, "…", 1120, 1206, 1211, 1270, 1272], "ζ = 1/2": [61, 61, 64, 68, 69, 76, 90, 94, 97, 100, 101, 106, 112, 115, 121, "…", 1122, 1201, 1210, 1267, 1277]}, "(0, 0, ζ)": {"ζ = 0": [0, 0, 0, 46, 46, 57, 107, 107, 107, 123, 123, 128, 128, 130, 140, 149, 149, 160, 160, 164, 167, 169, 190, "…", 1121, 1121, 1182, 1209, 1270, 1289], "ζ = 3/4*": [35, 43, 43, 61, 66, 66, 100, 100, 111, 121, 121, 122, 126, 126, 135, 146, 146, 164, 168, 175, 175, 181, "…", 1121, 1121, 1189, 1209, 1272, 1285], "ζ = 3/2": [57, 57, 80, 80, 80, 80, 96, 96, 96, 96, 115, 115, 139, 139, 139, 139, 147, 147, 179, 179, 183, 183, 183, 183, 203, 203, 219, 219, 219, 219, 241, 241, 241, 241, 257, 257, 302, 302, 302, 302, 310, 310, 329, 329, 329, 329, "…", 1085, 1085, 1085, 1085, 1109, 1109, 1117, 1117, 1117, 1117, 1203, 1203, 1277, 1277]}}, "density_of_states": {"bin_width_cm-1": 100, "percent_of_modes": [8, 15, 14, 12, 10, 12, 6, 0, 0, 6, 8, 6, 4]}, "mean_frequency_cm-1": 501, "mean_frequency_by_element_cm-1": {"Zr": 242, "Ta": 187, "P": 659, "O": 509}, "debye_temperature_of_the_mean_frequency_K": 961, "widest_gap_cm-1": 273, "branch_groups": [{"branches": 36, "range_cm-1": [0, 268], "kinetic_energy_percent": {"O": 64, "Ta": 14, "Zr": 11}}, {"branches": 24, "range_cm-1": [277, 444], "kinetic_energy_percent": {"O": 87}}, {"branches": 12, "range_cm-1": [551, 596], "kinetic_energy_percent": {"O": 54, "P": 42}}, {"branches": 6, "range_cm-1": [630, 654], "kinetic_energy_percent": {"O": 63, "P": 33}}, {"branches": 4, "range_cm-1": [927, 951], "kinetic_energy_percent": {"O": 67, "P": 33}}, {"branches": 6, "range_cm-1": [964, 1037], "kinetic_energy_percent": {"O": 70, "P": 30}}, {"branches": 4, "range_cm-1": [1083, 1093], "kinetic_energy_percent": {"O": 72, "P": 28}}, {"branches": 6, "range_cm-1": [1099, 1122], "kinetic_energy_percent": {"O": 85, "P": 14}}, {"branches": 4, "range_cm-1": [1182, 1289], "kinetic_energy_percent": {"O": 68, "P": 32}}], "zero_point_energy_meV_per_atom": 93.2, "vibrational_free_energy_meV_per_atom": {"50 K": 93, "100 K": 91, "200 K": 83, "298 K": 69, "600 K": -6, "1000 K": -156}, "vibrational_entropy_J_per_K_mol_atoms": {"50 K": 1.4, "100 K": 4.6, "200 K": 11.2, "298 K": 16.9, "600 K": 30.1, "1000 K": 41.6}, "isochoric_heat_capacity_J_per_K_mol_atoms": {"50 K": 2.8, "100 K": 6.7, "200 K": 12.5, "298 K": 16.1, "600 K": 21.4, "1000 K": 23.5}, "isochoric_specific_heat_at_298_K_J_per_g_K": 0.49, "mean_on_site_force_constant_N_per_m": {"Zr": 429, "Ta": 578, "P": 1017, "O": 365}, "rms_displacement_along_one_axis_at_298_K_Å": {"Zr": 0.069, "Ta": 0.063, "P": 0.075, "O": 0.121}, "rms_displacement_along_one_axis_at_0_K_Å": {"Zr": 0.033, "Ta": 0.027, "P": 0.04, "O": 0.063}, "rms_displacement_by_axis_at_298_K_Å": {"Zr": {"c": 0.072, "perpendicular to c": 0.067}, "Ta": {"c": 0.066, "perpendicular to c": 0.061}, "P": {"c": 0.08, "perpendicular to c": 0.072}, "O": {"c": 0.122, "perpendicular to c": 0.12}}}, "structure": {"cell": {"a": 8.803, "c": 22.515}, "sites": [["Zr", "6a", 0, 0, -0.0003], ["Ta", "6a", 0, 0, 0.2171], ["P", "18b", 0.0585, 0.3797, 0.2767], ["O", "18b", 0.0198, 0.1953, 0.5556], ["O", "18b", 0.047, 0.1998, 0.2671], ["O", "18b", 0.1411, 0.458, 0.6201], ["O", "18b", 0.1759, 0.466, 0.3317]], "relaxed_in": "r²SCAN", "starting_structure": "a guess, made by putting other elements into another crystal's structure, and relaxing or resizing it with learned potentials"}, "ground_state": {"method": "r²SCAN", "program": "dft", "energy_above_hull_meV_per_atom": 0, "magnetic_order": "none"}, "notes_on_the_results": {"notes": ["The optical frequencies at Γ are without the shift of the longitudinal modes, which takes none above the highest.", "The zone's boundary is listed only where a wave doubles the cell. The softest mode there has 69% of its kinetic energy on O and 16% on P. O moves furthest."]}, "run_times": {"this_property": ["r²SCAN single point (34 atoms, 32 k-points): 28 s on 4 vCPUs (AMD EPYC).", "r²SCAN single point, 153 runs: from 12 s (34 atoms, 32 k-points) to 39 s (68 atoms, 16 k-points) on 16 vCPUs (AMD EPYC), summing to 62 min.", "r²SCAN DFPT permittivity and Born charges with their ground state (34 atoms, 25 k-points, further k-points of its own for the field's response): 24 s on 16 vCPUs (AMD EPYC).", "phonopy, phonon spectrum and thermal properties from given force constants (34 atoms): 9 s on 4 vCPUs (AMD EPYC).", "phonopy, phonon density of states from given force constants (34 atoms): 5 s on 4 vCPUs (AMD EPYC).", "phonopy, phonon dispersion from given force constants (34 atoms): 2 s on 4 vCPUs (AMD EPYC).", "Together these used 17 vCPU-hours."]}}